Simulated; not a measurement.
{"formula": "K3P7", "space_group": "P4_1", "property": "orbital make-up of the electronic states", "method": {"name": "r²SCAN+rVV10, with Löwdin's projections of the states", "program": "our DFT code", "known_error": "In our tests on 61 crystals, our DFT code and VASP agreed within 0.05 eV on a centre and 1 point on a share nine times in ten, but another choice of orbitals often changes a share by 10 to 60% of itself, and typically moves a centre by 0.1 eV, or by 0.3 for an early metal's d and 0.7 for a metal's p."}, "notes": ["Our DFT code projects the states on free atoms' orbitals, made orthogonal by Löwdin's method, and our own script averages over energy, so counts and shares are approximate.", "A shell's centre is the mean energy of the middle 80% of its filled states, over all its element's atoms, and its marks are the means around their 10% and 90% points. Its count includes its share of the bonds, so a formally empty shell has one too.", "Energies are from the valence-band top, and states are counted down to −17 eV. A shell may have gaps between its marks, so its centre is a mean and needn't be a level. Weight in a distant band can pull a mark far out, and the centre too.", "The shares of the highest filled and the lowest empty state are means over any states that are degenerate with them. Those within 0.3 eV can differ, since a flatter band nearby can outweigh that state.", "The remaining notes are on the crystal's structure and ground state.", "The gap in r²SCAN+rVV10 is typically 20 to 30% too narrow, by our tests."], "caution": "Some of these results are doubtful; see the notes after them.", "structure": {"cell": {"a": 8.404, "c": 15.647}, "sites": [["K", "4a", 0.0364, 0.1587, 0.0063], ["K", "4a", 0.2524, 0.3816, 0.5], ["K", "4a", 0.2624, 0.5861, 0.9046], ["P", "4a", -0.0016, 0.6773, 0.301], ["P", "4a", 0.0273, 0.3548, 0.1872], ["P", "4a", 0.0139, 0.7393, 0.157], ["P", "4a", 0.1031, 0.4465, 0.3108], ["P", "4a", 0.1221, 0.5354, 0.1006], ["P", "4a", 0.218, 0.3504, 0.7165], ["P", "4a", 0.2288, 0.5964, 0.6851]], "relaxed_in": "r²SCAN+rVV10", "starting_structure": "a guess, made by putting other elements into another crystal's structure, and relaxing or resizing it with learned potentials"}, "values": {"filled_shells": {"K 3p": {"electrons_per_atom": 6.0, "centre_eV": -13.81, "lower_mark_eV": -14.1, "upper_mark_eV": -13.6}, "P 3p": {"electrons_per_atom": 3.6, "centre_eV": -2.82, "lower_mark_eV": -8.9, "upper_mark_eV": -0.3}}, "shares_within_0.3_eV_of_the_valence_band_top_percent": {"P 3p": 95, "the rest": 5}, "shares_within_0.3_eV_of_the_conduction_band_bottom_percent": {"P 3p": 56, "the rest": 44}, "shares_of_the_highest_filled_state_percent": {"P 3p": 97, "the rest": 3}, "shares_of_the_lowest_empty_state_percent": {"P 3p": 50, "the rest": 50}}, "ground_state": {"method": "r²SCAN+rVV10", "program": "our DFT code", "energy_above_hull_meV_per_atom": 0, "magnetic_order": "none"}, "notes_on_the_results": {"notes": ["The highest energy at which K 3p holds most of the states is −13.48 eV, and the next band begins 1.30 eV above that.", "The rest of the states lies in shells that aren't named, such as most elements' outer s, or in no orbital, as between the atoms. At the conduction-band bottom it is so large that the named shells are a poor description. Most metals' empty p shells aren't projected on, so their neighbours' counts and shares take in part of that weight.", "The remaining notes are on the crystal's structure and ground state.", "Learned potentials relaxed some other structures of this formula and put them higher, and DFT didn't calculate them, so one may still be lower."]}, "run_times": {"this_property": ["Our DFT code, r²SCAN+rVV10 single point with density of states (40 atoms, 3×3×3 k-mesh, 196-point k-mesh for the density of states): 6.9 min on 16 vCPUs (Intel Xeon)."]}}